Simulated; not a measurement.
{"film": "amorphous In–Zn oxide (In:Zn = 1:2)", "defect": "one added O", "method": "Plane-wave PAW DFT in our DFT code, at the one k-point (¼, ¼, ¼) and at the film's own fixed lattice. r²SCAN found the structures, with the middle of a smooth cutoff at 330 eV in the searches and then at 540 eV. HSE06, DD-PBE0 and HISS are single points at those structures, at 510 eV. DD-PBE0 has 1/ε∞ = 0.249 of exact exchange, by the film's calculated ε∞, and HISS is a double range-separated hybrid. An even number of electrons was relaxed without spin, and then tested for a lower magnetic state in r²SCAN, but in the hybrids only at a peroxide's saddles with a narrow gap. \"HSE06, relaxed\" is no single point, but has each structure converged again in HSE06. At each charge DFT relaxed starting structures about the site. Where a first round of those gave a form of the wanted sort, with an even number of electrons, a learned potential proposed more. The lowest form of that sort was taken, which needn't be the lowest in the cell. Where hops were searched, it then settled, step by step, into any lower minimum that it reaches with its charge kept, either over less than 0.2 eV or, if that minimum is no hop away, by a way no higher than its lowest hop. The film wasn't annealed about it. At −2 the added O is an oxide ion like the rest, and is taken to be the one that is left over when all O are matched to the perfect film's sites by the least movement. At 0 two O are bonded, as a peroxide. The first starts lay within about 3.5 Å of the chosen O, and were followed wherever they relaxed to. The charge −1, which has one hole within 4.2 Å of the added O, was searched from their forms. A single hole counts as trapped if two atoms have at least 0.45 of its spin in r²SCAN, by Hirshfeld's moments. r²SCAN tends to spread a hole, and to distort the film too little about it. It may find none where a hybrid would, and the hybrids' single points may bind one too weakly. That, or a missed form, would make the correlation energy U too low. So a hole was also relaxed in HSE06 directly, with the metals pushed back from one O near the defect, and the spin set there. It began from r²SCAN's lowest minimum, or from the form with no hole, and r²SCAN's starts may include its result. In \"HSE06, relaxed\", levels and comparisons between sites take the lower of the two forms, unless that hole went over 4.2 Å away. Where it's over 0.1 eV the lower, those comparisons leave out the other methods' values that involve this charge, as a film's means always do. They leave out those values in every method where HSE06's hole didn't stay at the defect, and r²SCAN's lies over 0.2 eV above one that spread or went elsewhere. A hop moves the defect by over 1.5 Å, or changes which anions are bonded to each other. It keeps its charge all the way, and in r²SCAN has a barrier back of at least 0.15 eV. Ways on which the charge leaves for a band weren't aimed at, and don't count. An oxide ion often moves by pushing on the next, so any O within 3 Å of it may make that move. But where the spare's own place moves no more than 1.5 Å, it's called a rearrangement, and isn't ranked among the ion's hops. A peroxide's paths were searched without spin, so a lower one on which its two holes part would be missed. A hop's barrier is r²SCAN's highest saddle over the start, with no zero-point energy or correction for images. Where it has several, those within 0.1 eV of that one were tested too, and some lower ones, as where its prefactor is large. So was every saddle at which a peroxide's bond is over 1.6 Å long, or shared with a third O, as the hybrids raise those. Its rate adds the waiting time over any of them that lengthens the wait by a quarter or more in some method. An untested one may still be the slowest. A rate is along that one way, and counts no time in any minimum but the start. A hop's end may fall further. A single hop may be undone, so these aren't the activation energies of diffusion. Rates are from harmonic transition-state theory with quantum modes and no thermal expansion, times Skodje and Truhlar's tunnelling factor for a parabolic barrier. A prefactor is one saddle's rate divided by exp(−barrier/kT), so it includes the zero-point energy, which the barrier leaves out. Every method's rate has r²SCAN's prefactor, in which any other mode within 15 cm⁻¹ of zero counts as 15. A hop is a site's lowest of its sort in r²SCAN, even where the defect would sooner ionise. A site has no value where none of that sort was converged, and may have none where its search suggests a lower one, so those that have one needn't be typical. Nor has it one in a method in which the hop is shallow, with a filled level at its start or a counted saddle over the conduction edge or within 0.3 eV of it. Of a site's hops that end with the same sort of bonds among anions, only the lowest counts, and none does where a lower way was left unjoined. Two sites that lead to one form and hop count once. Each quantity is over the sites that have it in all the methods shown, if there are at least four, and a method that lacks over a fifth of its sites isn't shown. Any groups are by the metals about the defect's anion at the start.", "film's_making": "The film is modelled by 7 cubic, periodic and stoichiometric cells of 156 atoms, with no surface and no hydrogen of their own. A learned potential cooled each from a melt, at 10 K/ps from 1,900 to 700 K, at no pressure. 1 more of this film's cells was dropped for beginning to crystallise. r²SCAN relaxed the cells to zero pressure, though a cube keeps a shear stress of about 1 GPa, and aged them: it put a vacancy (neutral, and +2) or a proton at each O, or a hydride beside each metal atom, relaxed, undid that and relaxed again, and kept any form that was over 0.04 eV lower with no O–O or metal–metal bond. A wider search can still find lower ones. A sputtered or ALD film isn't made so, and its structure may differ.", "known_errors": {"hops": "At 14 sites of seven such defects in two compositions, r²SCAN's search was repeated with about twice the starts and paths. Two, of F and Cl in an O's place, found lower starts and hadn't ended. Of the others' 14 lowest barriers, eight stayed within 0.05 eV, and six fell, by 3 to 23%, so a lower hop is often missed. Converged again in cells four times as large, in r²SCAN at the lower cutoff, 13 barriers moved by 0.06 eV (root mean square; 4% of their mean), and one of them by about 20%. Another, which moves 26 atoms, didn't converge there. At the same structures, 94 r²SCAN barriers, none of them O₂'s, differed in VASP by 0.05 eV (root mean square; 4% of their mean), and the oxide ion's by 9%. Against the RPA at the same structures, 131 barriers of F, Cl, N₂ and the oxide ion differed by 8% in r²SCAN, 4% in HSE06, 5% in DD-PBE0 and 14% in HISS (root mean squares, over their mean of 1.3 eV). But 31 of a peroxide were on average 5% under the RPA's in r²SCAN, and 28% over it in HSE06, 33% in DD-PBE0 and 55% in HISS. These defects' prefactors weren't tested, and nor was the harmonic approximation."}, "lab_check": {"hops": "We know of no measured barrier or rate that is surely this defect's, so these values are unchecked."}, "density_g/cm³": 6.17, "sites": "14 in 7 cells, each an O that was chosen at random, apart from its cell's others", "of_which_are_in_a_lower_form_of_their_cell,_to_which_the_defect_led,_and_needn't_be_typical": 4, "sites_at_which_a_hop_was_found,_by_charge": {"−2": 14, "0": 14}, "the barrier of the lowest hop found at charge −2 (the spare oxide ion moves on), in eV": {"sites": 11, "mean": {"r²SCAN": 0.76, "HSE06": 0.79, "DD-PBE0": 0.79, "HISS": 0.84, "HSE06, relaxed": 0.78}, "standard_deviation": {"r²SCAN": 0.24, "HSE06": 0.31, "DD-PBE0": 0.31, "HISS": 0.47, "HSE06, relaxed": 0.31}, "least": {"r²SCAN": 0.46, "HSE06": 0.41, "DD-PBE0": 0.41, "HISS": 0.22, "HSE06, relaxed": 0.41}, "most": {"r²SCAN": 1.13, "HSE06": 1.22, "DD-PBE0": 1.22, "HISS": 1.47, "HSE06, relaxed": 1.2}, "HSE06's_mean_by_the_metals": {"In2Zn2": "0.53 at 3 sites", "In3Zn": "0.93 at 3 sites", "InZn3": "0.88 at 3 sites"}, "note": "At 2 of them, in some method and with electrons at the conduction edge, the defect may sooner change its charge."}, "log10 of the rate per second of the lowest hop found at charge −2 (the spare oxide ion moves on), at 100 °C": {"sites": 11, "mean": {"r²SCAN": 3.0, "HSE06": 2.7, "DD-PBE0": 2.6, "HISS": 2.0, "HSE06, relaxed": 2.8}, "standard_deviation": {"r²SCAN": 3.0, "HSE06": 3.8, "DD-PBE0": 3.9, "HISS": 5.9, "HSE06, relaxed": 3.9}}, "log10 of the rate per second of the lowest hop found at charge −2 (the spare oxide ion moves on), at 250 °C": {"sites": 11, "mean": {"r²SCAN": 5.9, "HSE06": 5.7, "DD-PBE0": 5.7, "HISS": 5.2, "HSE06, relaxed": 5.8}, "standard_deviation": {"r²SCAN": 2.2, "HSE06": 2.7, "DD-PBE0": 2.7, "HISS": 4.2, "HSE06, relaxed": 2.8}}, "log10 of the rate per second of the lowest hop found at charge −2 (the spare oxide ion moves on), at 400 °C": {"sites": 11, "mean": {"r²SCAN": 7.5, "HSE06": 7.4, "DD-PBE0": 7.3, "HISS": 7.0, "HSE06, relaxed": 7.4}, "standard_deviation": {"r²SCAN": 1.7, "HSE06": 2.1, "DD-PBE0": 2.1, "HISS": 3.3, "HSE06, relaxed": 2.2}}, "the barrier of the lowest hop found at charge 0 (the O–O bond passes to another pair of O), in eV": {"sites": 14, "mean": {"r²SCAN": 1.04, "HSE06": 1.48, "DD-PBE0": 1.49, "HISS": 1.8, "HSE06, relaxed": 1.47}, "standard_deviation": {"r²SCAN": 0.21, "HSE06": 0.22, "DD-PBE0": 0.22, "HISS": 0.25, "HSE06, relaxed": 0.22}, "least": {"r²SCAN": 0.71, "HSE06": 1.16, "DD-PBE0": 1.18, "HISS": 1.48, "HSE06, relaxed": 1.15}, "most": {"r²SCAN": 1.37, "HSE06": 1.85, "DD-PBE0": 1.88, "HISS": 2.2, "HSE06, relaxed": 1.84}, "note": "At 14 of them, in some method and with electrons at the conduction edge, the defect may sooner change its charge."}, "log10 of the rate per second of the lowest hop found at charge 0 (the O–O bond passes to another pair of O), at 100 °C": {"sites": 14, "mean": {"r²SCAN": -0.3, "HSE06": -6.2, "DD-PBE0": -6.4, "HISS": -10.6, "HSE06, relaxed": -6.1}, "standard_deviation": {"r²SCAN": 2.9, "HSE06": 3.0, "DD-PBE0": 3.0, "HISS": 3.3, "HSE06, relaxed": 3.0}}, "log10 of the rate per second of the lowest hop found at charge 0 (the O–O bond passes to another pair of O), at 250 °C": {"sites": 14, "mean": {"r²SCAN": 3.6, "HSE06": -0.6, "DD-PBE0": -0.7, "HISS": -3.7, "HSE06, relaxed": -0.5}, "standard_deviation": {"r²SCAN": 2.1, "HSE06": 2.1, "DD-PBE0": 2.1, "HISS": 2.3, "HSE06, relaxed": 2.1}}, "log10 of the rate per second of the lowest hop found at charge 0 (the O–O bond passes to another pair of O), at 400 °C": {"sites": 14, "mean": {"r²SCAN": 5.8, "HSE06": 2.6, "DD-PBE0": 2.5, "HISS": 0.1, "HSE06, relaxed": 2.6}, "standard_deviation": {"r²SCAN": 1.6, "HSE06": 1.7, "DD-PBE0": 1.7, "HISS": 1.8, "HSE06, relaxed": 1.7}}}